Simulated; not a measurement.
{"material": "P6₃mc ZnS(0001)A [4H polytype] on P4₁2₁2 TeO₂(110)", "family": "junctions of semiconductors and insulators", "design": {"substrate": "TeO2", "film": "ZnS P6_3mc", "fit": 1}, "method": "One abrupt interface between two stoichiometric slabs in vacuum, at 0 K, with the film strained to the substrate. Indices are on the axes of each space group's standard setting. Each crystal was relaxed beforehand in r²SCAN+rVV10 in VASP. The learned potential PET-MAD ranked its faces and endings, and with D3 chose the arrangement, and but for magnetic metals and some other magnets set the film's thinning and inner displacements and each slab's far face, which DFT holds as they are. r²SCAN+rVV10 in our DFT code (PAW, 480 eV, dipole correction) relaxed up to 6 Å on each side of the interface, and the same atoms of each slab alone, for up to three pairs of endings. The values are those of the pair with the highest work of separation less the cost of its two cuts, which is the potential's less what the bare slabs gain in DFT. Band edges are those of the unstrained bulk crystals in HSE06, plus any spin–orbit shift from r²SCAN in VASP, lined up by the atoms' potentials in each slab's middle, and followed to the interface along any field there.", "check_against_measurements": {"summary": "The valence offsets were compared with published measurements on 103 pairs, whatever face was measured, and the conduction offsets on 40, many of them derived from measured gaps. They were 0.91 and 0.93 eV off (root mean square). Half of the valence offsets were within 0.38 eV, but 19 missed by over 1 eV, and the worst by 3.9 eV. Sorted afterwards, those with a face that is said to be made neutral by a partly filled plane, or with a warning of a field, did no better than predicting no change, and those with a gap of over 6 eV were about 1.2 eV off. The work and the dipole are unchecked. About a fifth of the library was added after this comparison: most of its magnets, ordered alloys and semimetals, every crystal of over 24 atoms, and those with Pr, Nd or a noble gas.", "properties": {"valence offset": {"bar": "missed, with a mean error in a change of 0.92 eV, against a bar of 0.35 and 1.76 for predicting no change", "least_change_taken_as_resolved": "0.95 eV"}, "conduction offset": {"bar": "missed, with a mean error in a change of 0.70 eV, against a bar of 0.35 and 1.42 for predicting no change", "least_change_taken_as_resolved": "0.95 eV"}}}, "warnings": ["Nothing tests how far the two crystals would react in time, or whether this interface could be grown. Other faces, endings or oxygen contents can give very different values."], "caution": "Some of these results are doubtful; see the notes after them.", "substrate": {"formula": "TeO2", "space_group": "P4_12_12", "lattice_lengths_A": [4.776, 4.776, 7.6], "face": "(110)", "cells_in_the_ending": 1, "outer_planes_before_relaxing": "O, Te₂ at 0.5 Å, O at 0.8 Å, O₂ at 1.7 Å (the cut goes through a plane of TeO₂, and leaves it partly filled, with O)", "on_the_relaxed_bare_face": "each element's outermost atom lies at a depth of 0.0 Å for O and 0.8 Å for Te", "hse06_gap_eV": 4.13, "r2scan_rvv10_gap_without_spin_orbit_coupling_eV": 3.46, "spin_orbit_coupling_included": true, "bare_ionisation_energy_eV": 6.52, "bare_electron_affinity_eV": 2.4}, "film": {"formula": "ZnS", "space_group": "P6_3mc", "lattice_lengths_A": [3.796, 3.796, 12.425], "face": "(0001)A", "cells_in_the_ending": 4, "outer_planes_before_relaxing": "S, Zn₄ at 2.3 Å", "on_the_relaxed_bare_face": "each element's outermost atom lies at a depth of 0.0 Å for S and 1.5 Å for Zn", "note": "The lattice lengths are the unstrained crystal's, and the bare levels the strained film's.", "hse06_gap_eV": 3.44, "r2scan_rvv10_gap_without_spin_orbit_coupling_eV": 2.73, "spin_orbit_coupling_included": true, "bare_ionisation_energy_eV": 6.88, "bare_electron_affinity_eV": 3.44}, "fit": "8 cells of ZnS(0001)A on 2 of TeO₂(110), with [11-20] along [001], in 102.7 Å² and 272 atoms; the film is strained by +2.7% and +0.1% in the plane and −0.8% along its normal", "values": {"valence_offset_eV": -0.4, "conduction_offset_eV": -1.08, "work_of_separation_J_per_m2": 0.95, "shortest_distance_across_A": 1.89, "interface_dipole_eV": -0.03, "alignment": "staggered (type II), with the lower conduction edge in ZnS and the higher valence edge in TeO₂"}, "standard_errors": {"valence_offset_eV": 0.05, "conduction_offset_eV": 0.05, "interface_dipole_eV": 0.06}, "definitions": {"valence_offset_eV": "The film's valence edge less the substrate's.", "conduction_offset_eV": "The film's conduction edge less the substrate's.", "work_of_separation_J_per_m2": "The energy to part the interface into two relaxed slabs, with the film still strained.", "shortest_distance_across_A": "The shortest distance between an atom of the substrate and one of the film.", "interface_dipole_eV": "How far joining raises the film's levels against the substrate's, from where a common vacuum level puts them.", "standard_errors": "Rough allowances for tied endings, a field in a slab, charge in r²SCAN's bands or a semimetal's gap on the k-mesh. They aren't statistical, and leave out the method's own error."}, "search": ["the learned potential PET-MAD, with D3's dispersion, relaxed 64 placings of 4 pairs of endings, and has a work of separation of 0.96 J/m² for this one", "TeO₂ ends, before relaxing and in one cell of its face, in O, Te₂ at 0.5 Å, O at 0.8 Å, O₂ at 1.7 Å (the cut goes through a plane of TeO₂, and leaves it partly filled, with O)", "ZnS(0001)A is made neutral by a partly filled outer plane, and ends, before relaxing and in 4 cells of its face, in S, Zn₄ at 2.3 Å", "this ZnS is the 4H polytype, with four planes of anions to a repeat"], "other_endings": ["in the same DFT with ZnS ending in another arrangement of the same planes, which ranks 0.01 J/m² behind: valence offset −0.29 eV, conduction offset −0.98 eV, dipole +0.08 eV and work of separation 0.96 J/m², with a bare ionisation energy of 6.90 eV for ZnS and Zn–O nearest across (its joined cell's furthest atom, of S, moved 3.64 Å; less sure, for a rearranged joined cell, a rearranged bare slab and the start of a reaction or of mixing)", "in the same DFT with TeO₂ ending in Te₂, O₂ at 0.4 Å, O₂ at 1.3 Å, O₂ at 2.0 Å (the cut goes through a plane of Te₄, and leaves it partly filled, with Te₂) and ZnS ending in another arrangement of the same planes, which ranks 0.36 J/m² behind: valence offset −0.24 eV, conduction offset −0.92 eV, dipole +0.56 eV and work of separation 0.52 J/m², with a bare ionisation energy of 6.10 eV for TeO₂, a bare ionisation energy of 6.90 eV for ZnS and S–O nearest across (its joined cell's furthest atom, of O, moved 2.12 Å; less sure, for a rearranged joined cell, a rearranged bare slab and the start of a reaction or of mixing)", "another pair of endings ties with the first, in this ranking or in the potential's alone, so its values could have come first"], "bonding": "shortest distance across 1.89 Å (Zn–O, the film's atom first); contacts within 1.17 times their covalent radii and 0.7 Å of both atoms' shortest: Zn–O 3.9 per nm² at 1.89–1.91 Å, S–Te 1.9 per nm² at 2.35 Å", "structure": {"cell_A": [[0.0, 7.6, 0.0], [-13.508, 0.0, 0.0], [0.0, 0.0, 60.48]], "symbols": "O Te Te O O O O O O O Te Te Te Te O O O O O O O O Te Te Te Te O O O O O O O O Te Te Te Te O O O O O O O O Te Te Te Te O O O O O O O O Te Te Te Te O O O O O O O Te Te O O Te Te O O O O O O O Te Te Te Te O O O O O O O O Te Te Te Te O O O O O O O O Te Te Te Te O O O O O O O O Te Te Te Te O O O O O O O O Te Te Te Te O O O O O O O Te Te O S S S Zn Zn Zn Zn S S S S Zn Zn Zn Zn S S S S Zn Zn Zn Zn S S S S Zn Zn Zn Zn S S S S Zn Zn Zn Zn S S S S Zn Zn Zn Zn S S S S Zn Zn Zn Zn S S S S Zn Zn Zn Zn S S S S Zn Zn Zn Zn S S S S Zn Zn Zn Zn S S S S Zn Zn Zn Zn S S S S Zn Zn Zn Zn S S S S Zn Zn Zn Zn S S S S Zn Zn Zn Zn S S S S Zn Zn Zn Zn S S S S Zn Zn Zn Zn S", "substrate_atoms": 144, "positions_from_the_learned_potential_A": [[-1.62, 2.94, 7.19], [-3.12, 2.23, 7.88], [-7.26, 7.58, 7.99], [-2.41, 0.4, 8.19], [-6.43, 1.21, 9.11], [-0.55, 6.06, 9.06], [-3.83, 5.31, 9.9], [-2.96, 2.48, 9.79], [-5.48, 3.25, 10.67], [-1.4, 4.21, 10.92], [-3.48, 3.94, 11.04], [-6.66, 1.89, 11.18], [-0.21, 5.65, 11.14], [-3.45, 7.56, 11.31], [-1.4, 7.08, 11.54], [-5.5, 0.44, 11.61], [-3.01, 1.36, 12.53], [-3.84, 6.15, 12.53], [-0.38, 5.25, 13.24], [-6.34, 2.4, 13.2], [-2.04, 3.31, 14.16], [-4.71, 4.29, 14.16], [-6.75, 3.8, 14.41], [-3.22, 1.9, 14.56], [-3.53, 5.7, 14.56], [-6.75, 0.0, 14.72], [-4.71, 7.11, 14.97], [-2.04, 0.49, 14.97], [-6.35, 1.41, 15.9], [-0.41, 6.19, 15.9], [-3.78, 5.21, 16.6], [-2.97, 2.39, 16.6], [-5.42, 3.31, 17.53], [-1.34, 4.29, 17.53], [-3.38, 3.8, 17.79], [-6.6, 1.9, 17.94], [-0.15, 5.7, 17.94], [-3.38, 0.0, 18.09], [-1.34, 7.11, 18.35], [-5.42, 0.49, 18.35], [-2.97, 1.41, 19.28], [-3.78, 6.19, 19.28], [-0.41, 5.21, 19.98], [-6.35, 2.39, 19.98], [-2.04, 3.31, 20.91], [-4.71, 4.29, 20.91], [-6.75, 3.8, 21.16], [-3.22, 1.9, 21.32], [-3.53, 5.7, 21.32], [-6.75, 0.0, 21.47], [-4.71, 7.11, 21.72], [-2.04, 0.49, 21.72], [-6.39, 1.49, 22.58], [-0.45, 6.24, 22.71], [-3.57, 5.22, 23.36], [-2.81, 2.38, 23.35], [-5.26, 3.33, 24.02], [-1.19, 4.23, 24.52], [-3.27, 3.76, 24.57], [-6.4, 1.94, 24.66], [-13.49, 5.69, 24.74], [-3.13, 0.2, 24.93], [-1.14, 7.01, 25.41], [-5.18, 0.51, 24.8], [-2.72, 1.67, 25.95], [-3.71, 6.71, 26.5], [-13.09, 5.1, 26.73], [-5.69, 2.48, 26.52], [-3.99, 5.7, 28.98], [-6.04, 3.77, 27.84], [-3.05, 7.16, 28.26], [-4.17, 0.93, 28.86], [-8.37, 2.94, 7.19], [-9.87, 2.23, 7.88], [-0.51, 7.58, 7.99], [-9.16, 0.4, 8.19], [-13.19, 1.21, 9.11], [-7.3, 6.06, 9.06], [-10.59, 5.31, 9.9], [-9.71, 2.48, 9.79], [-12.24, 3.25, 10.67], [-8.15, 4.21, 10.92], [-10.24, 3.94, 11.04], [-13.42, 1.89, 11.18], [-6.97, 5.65, 11.14], [-10.2, 7.56, 11.31], [-8.16, 7.08, 11.54], [-12.25, 0.44, 11.61], [-9.76, 1.36, 12.53], [-10.59, 6.15, 12.53], [-7.13, 5.25, 13.24], [-13.1, 2.4, 13.2], [-8.8, 3.31, 14.16], [-11.47, 4.29, 14.16], [-13.51, 3.8, 14.41], [-9.98, 1.9, 14.56], [-10.29, 5.7, 14.56], [0.0, 0.0, 14.72], [-11.47, 7.11, 14.97], [-8.8, 0.49, 14.97], [-13.1, 1.41, 15.9], [-7.16, 6.19, 15.9], [-10.54, 5.21, 16.6], [-9.72, 2.39, 16.6], [-12.17, 3.31, 17.53], [-8.09, 4.29, 17.53], [-10.13, 3.8, 17.79], [-13.35, 1.9, 17.94], [-6.91, 5.7, 17.94], [-10.13, 0.0, 18.09], [-8.09, 7.11, 18.35], [-12.17, 0.49, 18.35], [-9.72, 1.41, 19.28], [-10.54, 6.19, 19.28], [-7.16, 5.21, 19.98], [-13.1, 2.39, 19.98], [-8.8, 3.31, 20.91], [-11.47, 4.29, 20.91], [0.0, 3.8, 21.16], [-9.98, 1.9, 21.32], [-10.29, 5.7, 21.32], [0.0, 0.0, 21.47], [-11.47, 7.11, 21.72], [-8.8, 0.49, 21.72], [-13.12, 1.49, 22.57], [-7.17, 6.24, 22.72], [-10.39, 5.2, 23.36], [-9.59, 2.39, 23.35], [-12.04, 3.29, 24.19], [-7.95, 4.29, 24.47], [-10.03, 3.77, 24.58], [-13.21, 1.87, 24.68], [-6.76, 5.75, 24.77], [-9.93, 0.22, 24.91], [-7.9, 7.14, 25.33], [-11.97, 0.43, 24.78], [-9.59, 1.73, 25.92], [-10.43, 6.71, 26.49], [-6.71, 5.22, 26.83], [-12.73, 2.17, 26.63], [-10.72, 5.64, 28.97], [-12.74, 3.63, 27.83], [-9.79, 7.11, 28.27], [-10.91, 0.89, 28.88], [-10.98, 1.35, 53.29], [-7.56, 3.28, 53.28], [-10.97, 5.22, 53.29], [-4.86, 7.08, 52.37], [-8.96, 4.79, 52.39], [-12.11, 7.09, 52.44], [-8.96, 1.77, 52.39], [-5.38, 7.08, 50.12], [-8.74, 5.19, 50.12], [-12.12, 7.08, 50.09], [-8.74, 1.36, 50.12], [-6.5, 5.16, 49.37], [-9.89, 3.28, 49.35], [-6.5, 1.39, 49.37], [-9.91, 7.08, 49.37], [-6.53, 5.17, 47.03], [-9.91, 3.27, 47.03], [-6.53, 1.37, 47.03], [-9.91, 7.07, 47.03], [-5.39, 7.07, 46.28], [-8.76, 5.17, 46.28], [-12.14, 7.07, 46.28], [-8.76, 1.37, 46.28], [-5.39, 7.08, 43.96], [-8.76, 5.18, 43.96], [-12.14, 7.08, 43.96], [-8.76, 1.38, 43.96], [-10.99, 1.38, 43.2], [-7.62, 3.28, 43.2], [-10.99, 5.18, 43.2], [-7.62, 7.08, 43.2], [-10.98, 1.38, 40.87], [-7.6, 3.28, 40.87], [-10.98, 5.18, 40.87], [-7.6, 7.08, 40.87], [-5.38, 7.08, 40.12], [-8.75, 5.18, 40.12], [-12.13, 7.08, 40.12], [-8.75, 1.38, 40.12], [-5.38, 7.07, 37.79], [-8.75, 5.17, 37.79], [-12.13, 7.07, 37.79], [-8.75, 1.37, 37.79], [-6.52, 5.17, 37.04], [-9.9, 3.27, 37.04], [-6.52, 1.37, 37.04], [-9.9, 7.07, 37.04], [-6.53, 5.16, 34.69], [-9.95, 3.27, 34.7], [-6.54, 1.4, 34.69], [-9.91, 7.06, 34.72], [-5.38, 7.09, 34.02], [-8.77, 5.15, 34.0], [-12.14, 7.07, 34.02], [-8.79, 1.38, 34.01], [-5.37, 7.1, 31.69], [-8.74, 5.13, 31.66], [-12.12, 7.07, 31.68], [-8.8, 1.37, 31.67], [-11.01, 1.33, 30.75], [-7.62, 3.22, 30.8], [-10.94, 5.21, 30.82], [-7.6, 7.07, 31.45], [-8.1, 2.94, 28.61], [-4.22, 5.15, 53.29], [-0.8, 7.08, 53.28], [-4.22, 1.42, 53.29], [-11.62, 3.28, 52.37], [-2.21, 0.99, 52.39], [-5.35, 3.29, 52.44], [-2.21, 5.57, 52.39], [-12.14, 3.28, 50.12], [-1.98, 1.39, 50.12], [-5.37, 3.28, 50.09], [-1.98, 5.16, 50.12], [-13.26, 1.36, 49.37], [-3.13, 7.08, 49.35], [-13.26, 5.19, 49.37], [-3.16, 3.28, 49.37], [-13.29, 1.37, 47.03], [-3.16, 7.07, 47.03], [-13.29, 5.17, 47.03], [-3.16, 3.27, 47.03], [-12.14, 3.27, 46.28], [-2.01, 1.37, 46.28], [-5.39, 3.27, 46.28], [-2.01, 5.17, 46.28], [-12.14, 3.28, 43.96], [-2.01, 1.38, 43.96], [-5.39, 3.28, 43.96], [-2.01, 5.18, 43.96], [-4.24, 5.18, 43.2], [-0.86, 7.08, 43.2], [-4.24, 1.38, 43.2], [-0.86, 3.28, 43.2], [-4.23, 5.18, 40.87], [-0.85, 7.08, 40.87], [-4.23, 1.38, 40.87], [-0.85, 3.28, 40.87], [-12.13, 3.28, 40.12], [-2.0, 1.38, 40.12], [-5.38, 3.28, 40.12], [-2.0, 5.18, 40.12], [-12.13, 3.27, 37.79], [-2.0, 1.37, 37.79], [-5.38, 3.27, 37.79], [-2.0, 5.17, 37.79], [-13.28, 1.37, 37.04], [-3.15, 7.07, 37.04], [-13.28, 5.17, 37.04], [-3.15, 3.27, 37.04], [-13.29, 1.39, 34.69], [-3.15, 7.08, 34.72], [-13.29, 5.15, 34.7], [-3.2, 3.27, 34.71], [-12.15, 3.27, 33.86], [-2.03, 1.39, 33.99], [-5.39, 3.28, 33.86], [-2.03, 5.16, 34.03], [-12.1, 3.27, 31.48], [-2.03, 1.39, 31.65], [-5.35, 3.3, 31.47], [-2.01, 5.15, 31.71], [-4.19, 5.25, 30.82], [-0.85, 7.07, 31.45], [-4.26, 1.36, 30.73], [-0.87, 3.28, 30.81], [-1.42, 3.34, 28.62]], "relaxed_positions_A": [[-1.62, 2.94, 7.19], [-3.12, 2.23, 7.88], [-7.26, 7.58, 7.99], [-2.41, 0.4, 8.19], [-6.43, 1.21, 9.11], [-0.55, 6.06, 9.06], [-3.83, 5.31, 9.9], [-2.96, 2.48, 9.79], [-5.48, 3.25, 10.67], [-1.4, 4.21, 10.92], [-3.48, 3.94, 11.04], [-6.66, 1.89, 11.18], [-0.21, 5.65, 11.14], [-3.45, 7.56, 11.31], [-1.4, 7.08, 11.54], [-5.5, 0.44, 11.61], [-3.01, 1.36, 12.53], [-3.84, 6.15, 12.53], [-0.38, 5.25, 13.24], [-6.34, 2.4, 13.2], [-2.04, 3.31, 14.16], [-4.71, 4.29, 14.16], [-6.75, 3.8, 14.41], [-3.22, 1.9, 14.56], [-3.53, 5.7, 14.56], [-6.75, 0.0, 14.72], [-4.71, 7.11, 14.97], [-2.04, 0.49, 14.97], [-6.35, 1.41, 15.9], [-0.41, 6.19, 15.9], [-3.78, 5.21, 16.6], [-2.97, 2.39, 16.6], [-5.42, 3.31, 17.53], [-1.34, 4.29, 17.53], [-3.38, 3.8, 17.79], [-6.6, 1.9, 17.94], [-0.15, 5.7, 17.94], [-3.38, 0.0, 18.09], [-1.34, 7.11, 18.35], [-5.42, 0.49, 18.35], [-2.97, 1.41, 19.28], [-3.78, 6.19, 19.28], [-0.41, 5.21, 19.98], [-6.35, 2.39, 19.98], [-2.04, 3.31, 20.91], [-4.71, 4.29, 20.91], [-6.75, 3.8, 21.16], [-3.22, 1.9, 21.32], [-3.53, 5.7, 21.32], [-6.75, 0.0, 21.47], [-4.71, 7.11, 21.72], [-2.04, 0.49, 21.72], [-6.38, 1.49, 22.57], [-0.44, 6.25, 22.71], [-3.62, 5.23, 23.39], [-2.84, 2.37, 23.39], [-5.3, 3.33, 24.08], [-1.22, 4.24, 24.46], [-3.28, 3.78, 24.56], [-6.43, 1.92, 24.64], [-13.52, 5.69, 24.72], [-3.17, 0.17, 24.91], [-1.18, 7.0, 25.37], [-5.21, 0.49, 24.78], [-2.79, 1.53, 26.06], [-3.76, 6.65, 26.44], [-13.25, 5.1, 26.75], [-5.77, 2.38, 26.54], [-3.87, 5.76, 28.94], [-6.01, 3.72, 27.81], [-3.06, 7.25, 28.13], [-4.23, 0.94, 28.83], [-8.37, 2.94, 7.19], [-9.87, 2.23, 7.88], [-0.51, 7.58, 7.99], [-9.16, 0.4, 8.19], [-13.19, 1.21, 9.11], [-7.3, 6.06, 9.06], [-10.59, 5.31, 9.9], [-9.71, 2.48, 9.79], [-12.24, 3.25, 10.67], [-8.15, 4.21, 10.92], [-10.24, 3.94, 11.04], [-13.42, 1.89, 11.18], [-6.97, 5.65, 11.14], [-10.2, 7.56, 11.31], [-8.16, 7.08, 11.54], [-12.25, 0.44, 11.61], [-9.76, 1.36, 12.53], [-10.59, 6.15, 12.53], [-7.13, 5.25, 13.24], [-13.1, 2.4, 13.2], [-8.8, 3.31, 14.16], [-11.47, 4.29, 14.16], [-13.51, 3.8, 14.41], [-9.98, 1.9, 14.56], [-10.29, 5.7, 14.56], [0.0, 0.0, 14.72], [-11.47, 7.11, 14.97], [-8.8, 0.49, 14.97], [-13.1, 1.41, 15.9], [-7.16, 6.19, 15.9], [-10.54, 5.21, 16.6], [-9.72, 2.39, 16.6], [-12.17, 3.31, 17.53], [-8.09, 4.29, 17.53], [-10.13, 3.8, 17.79], [-13.35, 1.9, 17.94], [-6.91, 5.7, 17.94], [-10.13, 0.0, 18.09], [-8.09, 7.11, 18.35], [-12.17, 0.49, 18.35], [-9.72, 1.41, 19.28], [-10.54, 6.19, 19.28], [-7.16, 5.21, 19.98], [-13.1, 2.39, 19.98], [-8.8, 3.31, 20.91], [-11.47, 4.29, 20.91], [0.0, 3.8, 21.16], [-9.98, 1.9, 21.32], [-10.29, 5.7, 21.32], [0.0, 0.0, 21.47], [-11.47, 7.11, 21.72], [-8.8, 0.49, 21.72], [-13.13, 1.49, 22.57], [-7.19, 6.25, 22.72], [-10.4, 5.21, 23.38], [-9.59, 2.39, 23.37], [-12.06, 3.3, 24.15], [-7.97, 4.27, 24.47], [-10.04, 3.78, 24.57], [-13.21, 1.88, 24.65], [-6.78, 5.73, 24.74], [-9.94, 0.19, 24.9], [-7.93, 7.07, 25.36], [-11.99, 0.45, 24.76], [-9.58, 1.62, 25.99], [-10.5, 6.69, 26.45], [-6.62, 5.17, 26.8], [-12.61, 2.25, 26.58], [-10.65, 5.7, 28.94], [-12.75, 3.65, 27.81], [-9.8, 7.18, 28.17], [-10.95, 0.9, 28.85], [-10.95, 1.34, 53.28], [-7.53, 3.28, 53.26], [-10.95, 5.22, 53.28], [-4.84, 7.08, 52.36], [-8.93, 4.79, 52.37], [-12.08, 7.08, 52.43], [-8.94, 1.76, 52.37], [-5.35, 7.07, 50.11], [-8.71, 5.19, 50.11], [-12.09, 7.07, 50.08], [-8.71, 1.35, 50.11], [-6.48, 5.15, 49.36], [-9.86, 3.27, 49.34], [-6.48, 1.39, 49.36], [-9.89, 7.07, 49.35], [-6.51, 5.16, 47.02], [-9.88, 3.26, 47.02], [-6.51, 1.36, 47.02], [-9.88, 7.06, 47.02], [-5.36, 7.06, 46.27], [-8.74, 5.16, 46.27], [-12.11, 7.06, 46.27], [-8.74, 1.36, 46.27], [-5.36, 7.07, 43.94], [-8.74, 5.17, 43.94], [-12.11, 7.07, 43.94], [-8.74, 1.37, 43.94], [-10.97, 1.37, 43.19], [-7.59, 3.27, 43.19], [-10.97, 5.17, 43.19], [-7.59, 7.07, 43.19], [-10.95, 1.37, 40.86], [-7.58, 3.27, 40.86], [-10.95, 5.17, 40.86], [-7.58, 7.07, 40.86], [-5.35, 7.07, 40.11], [-8.72, 5.17, 40.11], [-12.1, 7.07, 40.11], [-8.72, 1.37, 40.11], [-5.35, 7.07, 37.78], [-8.73, 5.17, 37.78], [-12.1, 7.07, 37.78], [-8.73, 1.37, 37.78], [-6.5, 5.17, 37.03], [-9.87, 3.27, 37.03], [-6.5, 1.37, 37.03], [-9.87, 7.07, 37.03], [-6.51, 5.15, 34.69], [-9.93, 3.26, 34.7], [-6.52, 1.4, 34.68], [-9.89, 7.06, 34.72], [-5.36, 7.08, 33.99], [-8.75, 5.14, 33.99], [-12.12, 7.07, 33.99], [-8.77, 1.38, 33.98], [-5.34, 7.09, 31.66], [-8.71, 5.12, 31.67], [-12.1, 7.07, 31.66], [-8.78, 1.36, 31.66], [-10.99, 1.34, 30.71], [-7.57, 3.22, 30.8], [-10.9, 5.24, 30.77], [-7.58, 7.06, 31.42], [-8.1, 3.03, 28.62], [-4.19, 5.14, 53.28], [-0.77, 7.08, 53.26], [-4.19, 1.42, 53.28], [-11.59, 3.28, 52.36], [-2.18, 0.99, 52.37], [-5.33, 3.28, 52.43], [-2.18, 5.56, 52.37], [-12.11, 3.27, 50.11], [-1.96, 1.39, 50.11], [-5.34, 3.27, 50.08], [-1.96, 5.15, 50.11], [-13.23, 1.35, 49.36], [-3.11, 7.07, 49.34], [-13.23, 5.19, 49.36], [-3.13, 3.27, 49.35], [-13.26, 1.36, 47.02], [-3.13, 7.06, 47.02], [-13.26, 5.16, 47.02], [-3.13, 3.26, 47.02], [-12.11, 3.26, 46.27], [-1.98, 1.36, 46.27], [-5.36, 3.26, 46.27], [-1.98, 5.16, 46.27], [-12.11, 3.27, 43.94], [-1.98, 1.37, 43.94], [-5.36, 3.27, 43.94], [-1.98, 5.17, 43.94], [-4.21, 5.17, 43.19], [-0.84, 7.07, 43.19], [-4.21, 1.37, 43.19], [-0.84, 3.27, 43.19], [-4.2, 5.17, 40.86], [-0.82, 7.07, 40.86], [-4.2, 1.37, 40.86], [-0.82, 3.27, 40.86], [-12.1, 3.27, 40.11], [-1.97, 1.37, 40.11], [-5.35, 3.27, 40.11], [-1.97, 5.17, 40.11], [-12.1, 3.27, 37.78], [-1.97, 1.37, 37.78], [-5.35, 3.27, 37.78], [-1.97, 5.17, 37.78], [-13.25, 1.37, 37.03], [-3.12, 7.07, 37.03], [-13.25, 5.17, 37.03], [-3.12, 3.27, 37.03], [-13.27, 1.39, 34.68], [-3.14, 7.06, 34.72], [-13.26, 5.15, 34.69], [-3.17, 3.26, 34.7], [-12.13, 3.27, 33.83], [-2.02, 1.38, 33.97], [-5.37, 3.28, 33.83], [-2.0, 5.15, 34.0], [-12.06, 3.29, 31.47], [-2.03, 1.37, 31.65], [-5.3, 3.31, 31.46], [-1.96, 5.13, 31.68], [-4.14, 5.27, 30.75], [-0.83, 7.06, 31.42], [-4.25, 1.35, 30.69], [-0.82, 3.24, 30.81], [-1.37, 3.11, 28.63]], "largest_force_eV_per_A": 0.071}, "notes_on_the_results": {"warnings": ["TeO₂'s bare levels, and so the dipole, are those of its partly filled plane, and may be far from a real surface's. So may the line-up, where the crystals hardly bond.", "ZnS's bare levels, and so the dipole, are those of its partly filled plane, and may be far from a real surface's. So may the line-up, where the crystals hardly bond.", "The joined cell has rearranged, moving an atom of O in TeO₂ by 2.1 Å and an atom of S in ZnS by 3.6 Å, and another search could end elsewhere.", "The crystals have begun to react or mix, and the values include that. These atoms have lost at least half of their shortest bonds to their own crystal, and are bonded to the other: 2 O of TeO₂ (from Te to Zn).", "Alone, the slab of ZnS has rearranged, moving an atom of S by 3.9 Å, much as in the joined cell. Its bare levels are that slab's, and the work is measured against it."]}, "run_times": ["structure search with the learned potential PET-MAD and D3 (272 atoms): 1,636 s on 16 vCPUs (AMD EPYC).", "r²SCAN+rVV10 potentials and edges of a bulk crystal in our DFT code, 2 runs (8 to 12 atoms): 5 to 7 s each on 16 vCPUs (AMD EPYC).", "HSE06 band edges of a bulk crystal in our DFT code, 2 runs (8 to 12 atoms): 10 to 20 s each on 16 vCPUs (AMD EPYC, Intel Xeon).", "r²SCAN+rVV10 relaxation of a slab in our DFT code, 7 runs (128 to 272 atoms): 53 to 2,747 s each on 16 vCPUs (AMD EPYC).", "r²SCAN+rVV10 single point of a slab in our DFT code, 3 runs (272 atoms): 204 to 386 s each on 60 vCPUs (AMD EPYC).", "r²SCAN+rVV10 single point of a slab in our DFT code, 4 runs (128 to 144 atoms): 85 to 192 s each on 16 vCPUs (AMD EPYC, Intel Xeon)."]}